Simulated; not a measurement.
{"reaction": "MoO2Br2 + SiH2Cl2 → MoO(SiH2ClO)Br2Cl", "what": "Addition in the gas: the Si–Cl bond of SiH2Cl2 adds across Mo=O, with Cl going to Mo.", "about": "One reaction of two uncharged molecules in the gas. The first is a precursor for atomic layer or chemical vapour deposition, a fragment of one or the product of its earlier exchanges, and the other a co-reactant, etchant, by-product or radical that it may meet. Such reactions run where doses overlap, and are only analogues of those on a surface. The reaction was listed by rule, so the same pair may react faster in another way, and its molecules may never have been made. Each is taken as a monomer, though some, such as BH3 and many of Al's, dimerise. Formulas show which atoms are joined, and no multiple bonds.", "method": {"program": "PySCF 2.15.1, in Gaussian basis sets with density fitting. Elements beyond Kr have scalar-relativistic core potentials, and lighter ones no relativity.", "search": "The learned potential OrbMol-v2 searched each molecule's shapes, conformers and spins. It sought the path from random guesses with the bonds half made, and by drawing the free molecules together, and followed each saddle down on both sides. Isomers of one complex are taken to interconvert freely.", "structures": "The lowest few forms of each molecule and the lowest path's saddles were relaxed in ωB97X-D3(BJ), in def2-TZVP with def2-SVP on C and H. So were that path's intermediates, and the reactants' complex and the deepest one where the potential binds them by over 34 kJ/mol, in one whole spin. That functional also gave the harmonic vibrations (by finite differences), the dipoles, the Mayer bond orders and the Hirshfeld charges, whose free atoms are spherical, spin-restricted Hartree–Fock ones.", "energies": "Single points on those structures in def2-TZVPD, with no counterpoise correction. ωB97M-V is the main method, and each molecule has the spin that is lowest in it. Open shells are unrestricted, and so is a singlet saddle, pair's complex or molecule with a partly filled d shell, where ωB97X-D3(BJ) finds that lower. Those states were tested for stability only in that functional, from which the others start. The d⁰ molecules of Cr, Ru and Os were tested too, unless a doubt says otherwise, but are taken as open shells only where all four functionals prefer that by 8 kJ/mol or more, since exact exchange favours it. Other singlet molecules are restricted and untested. r²SCAN has no exact exchange, and usually puts barriers too low. Spin–orbit coupling is left out, but for the levels of free O, OH and halogen atoms, which are from separate first-order PBE0 runs in our DFT code.", "CCSD(T)": "On restricted Hartree–Fock orbitals with a frozen core, in def2-TZVPP, plus MP2's change on going to def2-QZVPP. It isn't extrapolated to a complete basis. Transition metals' outer s and p shells, and the d shells of Ga to Br and In to I, are correlated in these valence bases with no counterpoise correction, which overbinds their saddles and complexes (by up to 26 kJ/mol, or 39%, in a few tests in MP2).", "thermal_terms": "Ideal gases at 1 bar, of rigid rotors with unscaled harmonic vibrations, each in one conformer. The entropy of modes under about 100 cm⁻¹ is damped by Grimme's formula. All the methods share these terms.", "rates": "Transition-state theory from the free reactants over each saddle, with Eckart's tunnelling. That is in series with their meeting, as hard spheres 5 Å across, and with the products' parting, by detailed balance with such a meeting (or for a single product, with its falling apart at kT/h). They're forward rates, in the limit of high pressure, with any complex in a steady state. An error of 10 kJ/mol changes one eightfold at 300 °C. The shared entropies' error can be tenfold too, and isn't in the spread."}, "known_errors": ["Against measurements on small molecules, ωB97M-V missed three of our five marks. Its reaction enthalpies are off by 7 kJ/mol on average (8%) in 27 cases with no transition metal, which passed, and by 20 (24%) in 14 with one, which missed. Its 16 rates of abstraction are off threefold on average, which passed. Its 12 other rates are off twentyfold, and their changes between like cases by 106%, which missed. The worst are its only two of transition metals: Ti(NMe2)4 with NH3 is ten million times too slow, for no known reason, and Fe(CO)4 with H2, which changes spin, 20,000 times too fast. Its 20 activation energies are off by 7 kJ/mol (42%), which missed. In that order CCSD(T), which lacks that Ti case, is off by 6%, 16%, elevenfold, eightfold and 21%. Four more cases have no calculated rate. Nearly all the rates are of silanes and germanes, and none is of Mo, W, Ru, Rh or Ir, nor of an exchange between centres, a silylation, an addition to an oxo or a transfer of O.", "In 47 random cases with a rate, most of them small, a separate search from other random starts gave one over ten times higher in 1 (2%), by 300,000 times, and over ten times lower in 2.", "DFT refines only the potential's lowest saddle for a stage, unless that fails. "], "molecules": {"MoO2Br2": {"spin": "singlet", "charges_e": ["Mo +0.83"], "dipole_D": 1.25, "symmetry_number": 2}, "SiH2Cl2": {"spin": "singlet", "reacting_bonds": ["Si–Cl 2.04 Å, order 1.18"], "charges_e": ["Si +0.35"], "dipole_D": 1.23, "symmetry_number": 2}, "MoO(SiH2ClO)Br2Cl": {"spin": "singlet", "reacting_bonds": ["Mo–Cl 2.27 Å, order 1.10", "Si–O 1.66 Å, order 1.01"], "charges_e": ["Mo +0.82", "Si +0.41"], "dipole_D": 2.91, "symmetry_number": 1}}, "the_parted_bond_in_the_product": "Si–Cl 4.81 Å, order 0.00", "reaction_enthalpy_at_298_K_kJ_mol": {"ωB97M-V": -13.9, "PW6B95-D3(BJ)": -25.2, "PBE0-D3(BJ)": -20.3, "r²SCAN-D4": -24.1, "CCSD(T)": -6.0, "range": "19.2 kJ/mol, 107% of their mean size", "signs": "agree"}, "of_which_zero_point_kJ_mol": 3.9, "reaction_entropy_at_298_K_J_mol_K": -168.2, "ωB97M-V_reaction_free_energy_at_1_bar_kJ_mol": {"100 °C": 49.9, "200 °C": 68.1, "300 °C": 86.2, "400 °C": 104.3}, "paths": [{"whole_spin": "singlet", "tries": 192, "path": "The lowest found. A lower one may exist.", "stages": [{"saddle_between": "the reactants' complex and the product, by descents in DFT", "imaginary_mode_cm-1": "160i", "enthalpy_over_the_free_reactants_at_298_K_kJ_mol": {"ωB97M-V": 77.3, "PW6B95-D3(BJ)": 63.2, "PBE0-D3(BJ)": 65.3, "r²SCAN-D4": 64.6, "CCSD(T)": 81.6, "range": "18.4 kJ/mol, 26% of their mean size", "signs": "agree"}, "of_which_zero_point_kJ_mol": 3.6, "entropy_at_298_K_J_mol_K": -181.1, "parting": ["Si–Cl 2.36 Å, order 0.58"], "forming": ["Mo–Cl 2.47 Å, order 0.67", "Si–O 1.83 Å, order 0.66"], "charge_on_the_first_reactants_atoms_e": 0.03, "structure_Å": "Mo 0.00 0.00 0.00; Br -1.44 1.84 -0.50; Br -0.85 -1.33 -1.84; O 1.42 0.90 0.56; O -0.63 -0.72 1.33; Cl 2.00 -1.33 -0.54; Si 3.19 0.54 0.25; H 3.50 1.19 1.54; H 3.31 1.33 -0.98; Cl 4.90 -0.68 0.21"}]}], "rates": {"°C": [100, 200, 300, 400], "log10_rate_constant_cm3_per_molecule_and_s": {"ωB97M-V": [-26.8, -24.4, -22.8, -21.6], "PW6B95-D3(BJ)": [-24.8, -22.8, -21.5, -20.5], "PBE0-D3(BJ)": [-25.1, -23.0, -21.7, -20.7], "r²SCAN-D4": [-25.0, -23.0, -21.6, -20.6], "CCSD(T)": [-27.4, -24.8, -23.2, -22.0], "range": [2.6, 2.0, 1.7, 1.5]}, "ωB97M-V_log10_chance_per_collision": [-17.2, -14.8, -13.3, -12.2], "ωB97M-V_limited_at_300_°C_by": "a saddle", "ωB97M-V_tunnelling_factor_at_the_highest_saddle": [1.0, 1.0, 1.0, 1.0]}, "doubts": ["A single product has to lose its energy in collisions, so at a reactor's low pressure the rate can be far lower, or the product may fall apart in another way."], "run_times": ["search over shapes, conformers and spins, with the learned potential OrbMol-v2, 3 runs (5 to 10 atoms): 13 to 58 s each on 4 vCPUs (AMD EPYC, Intel Xeon).", "ωB97X-D3(BJ) relaxations and vibrations, and single points in four functionals, in PySCF (5 atoms): 280 s on 8 vCPUs (AMD EPYC).", "ωB97X-D3(BJ) relaxations and vibrations, and single points in four functionals, in PySCF (5 atoms): 66 s on 4 vCPUs (AMD EPYC).", "ωB97X-D3(BJ) relaxations and vibrations, and single points in four functionals, in PySCF (10 atoms): 2,728 s on 16 vCPUs (AMD EPYC).", "search for a reaction's path, with the learned potential OrbMol-v2, 2 runs (10 atoms): 132 to 282 s each on 16 vCPUs (AMD EPYC, Intel Xeon).", "ωB97X-D3(BJ) saddle search and vibrations, and single points in four functionals, in PySCF (10 atoms): 3,150 s on 16 vCPUs (AMD EPYC).", "CCSD(T) in a triple-zeta basis, and MP2 in that and a quadruple-zeta one, in PySCF, 2 runs (10 atoms): 4,202 to 6,007 s each on 32 vCPUs (AMD EPYC).", "CCSD(T) in a triple-zeta basis, and MP2 in that and a quadruple-zeta one, in PySCF (5 atoms): 796 s on 8 vCPUs (AMD EPYC).", "CCSD(T) in a triple-zeta basis, and MP2 in that and a quadruple-zeta one, in PySCF (5 atoms): 63 s on 4 vCPUs (AMD EPYC)."]}